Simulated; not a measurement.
{"formula": "Ba4Zn3F14", "space_group": "P-62m", "property": "Raman spectrum", "method": {"name": "harmonic modes at Γ, from force constants, Born charges and Raman tensors by perturbation theory in r²SCAN, with Placzek's formula for a powder's areas at 532 nm and 300 K, off resonance", "program": "The DFT code, with our own scripts for the modes, their symmetries and their areas", "known_error": "In our tests on 40 insulators, half of 110 measured Raman lines were met within 1.4%, and nine in ten within 7%; the line of largest area was the one that is measured strongest in 8 of 10 crystals (whose spectra we took from memory), and no efficiency was set against a measured one."}, "notes": ["Strongest means of largest area. Widths aren't calculated, and a narrow line may stand taller.", "Only a few kinds of bond are examined in naming a mode's motion, so it may also stretch others.", "Stability away from Γ wasn't calculated.", "The remaining notes are on the crystal's structure and ground state.", "The gap of a halide in r²SCAN is typically 25 to 35% too narrow, by our tests."], "caution": "Some of these results are doubtful; see the notes after them.", "values": {"lines_allowed_by_symmetry": 26, "strongest_line_cm-1": 177, "strongest_line_percent_of_area": 21, "strongest_line_efficiency_1e-9_per_cm_per_sr": 12, "total_efficiency_1e-9_per_cm_per_sr": 56, "lines": [{"frequency_cm-1": 81, "symmetry": "E″", "area_percent_of_strongest": 12, "kinetic_energy_and_motion": "Ba 87%"}, {"frequency_cm-1": 82, "symmetry": "E′", "area_percent_of_strongest": "<1", "kinetic_energy_and_motion": "F 40%, Zn 38%, Ba 22%"}, {"frequency_cm-1": 94, "symmetry": "E′", "area_percent_of_strongest": "<1", "kinetic_energy_and_motion": "Ba 35%, Zn 33%, F 32%"}, {"frequency_cm-1": 113, "symmetry": "E′", "area_percent_of_strongest": 3, "kinetic_energy_and_motion": "Ba 61%, F 29%"}, {"frequency_cm-1": 117, "symmetry": "A1′", "area_percent_of_strongest": 29, "kinetic_energy_and_motion": "Zn 78%, F 17%"}, {"frequency_cm-1": 130, "symmetry": "E′", "area_percent_of_strongest": 2, "kinetic_energy_and_motion": "Ba 83%"}, {"frequency_cm-1": 135, "symmetry": "E″", "area_percent_of_strongest": "<1", "kinetic_energy_and_motion": "Zn 69%, F 30%"}, {"frequency_cm-1": 161, "symmetry": "E′", "area_percent_of_strongest": 5, "kinetic_energy_and_motion": "F 55%, Zn 25%, Ba 20%"}, {"frequency_cm-1": 164, "symmetry": "E″", "area_percent_of_strongest": 8, "kinetic_energy_and_motion": "F 92%"}, {"frequency_cm-1": 168, "symmetry": "A1′", "area_percent_of_strongest": 14, "kinetic_energy_and_motion": "Ba 81%, F 16%"}, {"frequency_cm-1": 177, "symmetry": "E″", "area_percent_of_strongest": 100, "kinetic_energy_and_motion": "F 99%"}, {"frequency_cm-1": 179, "symmetry": "E′", "area_percent_of_strongest": 9, "kinetic_energy_and_motion": "F 77%"}, {"frequency_cm-1": 189, "symmetry": "A1′", "area_percent_of_strongest": 38, "kinetic_energy_and_motion": "F 83%"}, {"frequency_cm-1": 215, "symmetry": "E′", "area_percent_of_strongest": 4, "kinetic_energy_and_motion": "F 68%, Zn 26%"}, {"frequency_cm-1": 218, "symmetry": "E″", "area_percent_of_strongest": 85, "kinetic_energy_and_motion": "F 100%"}, {"frequency_cm-1": 228, "symmetry": "E′", "area_percent_of_strongest": 70, "kinetic_energy_and_motion": "F 94%"}, {"frequency_cm-1": 251, "symmetry": "E″", "area_percent_of_strongest": 2, "kinetic_energy_and_motion": "F 94%"}, {"frequency_cm-1": 264, "symmetry": "E′", "area_percent_of_strongest": 23, "kinetic_energy_and_motion": "F 93%"}, {"frequency_cm-1": 288, "symmetry": "E′", "area_percent_of_strongest": 2, "kinetic_energy_and_motion": "F 100%; stretches Zn–F"}, {"frequency_cm-1": 305, "symmetry": "A1′", "area_percent_of_strongest": 3, "kinetic_energy_and_motion": "F 94%"}, {"frequency_cm-1": 353, "symmetry": "E′", "area_percent_of_strongest": "<1", "kinetic_energy_and_motion": "F 83%, Zn 17%; stretches Zn–F"}, {"frequency_cm-1": 386, "symmetry": "E′", "area_percent_of_strongest": "<1", "kinetic_energy_and_motion": "F 94%; stretches Zn–F"}, {"frequency_cm-1": 394, "symmetry": "A1′", "area_percent_of_strongest": 30, "kinetic_energy_and_motion": "F 94%; stretches Zn–F"}, {"frequency_cm-1": 397, "symmetry": "E″", "area_percent_of_strongest": "<1", "kinetic_energy_and_motion": "F 72%, Zn 28%; stretches Zn–F"}, {"frequency_cm-1": 447, "symmetry": "A1′", "area_percent_of_strongest": 38, "kinetic_energy_and_motion": "F 96%; stretches Zn–F"}, {"frequency_cm-1": 456, "symmetry": "E′", "area_percent_of_strongest": 2, "kinetic_energy_and_motion": "F 98%; stretches Zn–F"}], "optical_modes_by_where_symmetry_allows_them": {"Raman": "6A1′ + 7E″", "infrared": "7A2″", "Raman and infrared": "13E′", "neither Raman nor infrared": "3A1″ + 4A2′"}, "mean_electronic_permittivity": 2.41}, "structure": {"cell": {"a": 7.09, "c": 7.428}, "sites": [["Ba", "2c", "1/3", "2/3", 0], ["Ba", "2e", 0, 0, 0.2431], ["Zn", "3g", 0.4729, 0, 0.5], ["F", "2d", "1/3", "2/3", 0.5], ["F", "3f", 0.73, 0, 0], ["F", "3g", 0.7503, 0, 0.5], ["F", "6i", 0.3947, 0, 0.2477]], "relaxed_in": "r²SCAN", "starting_structure": "a guess, made by putting other elements into another crystal's structure, and relaxing or resizing it with learned potentials"}, "ground_state": {"method": "r²SCAN", "program": "dft", "energy_above_hull_meV_per_atom": 16, "magnetic_order": "none"}, "notes_on_the_results": {"notes": ["The line at 218 cm⁻¹ is 85% as strong as the strongest, so a small error could make them change places.", "For the three strongest lines, the sites with at least 15% of the kinetic energy are: F4 (97%) in the E″ line at 177 cm⁻¹; F2 (54%) and F3 (42%) in the E″ line at 218 cm⁻¹; F2 (78%) in the E′ line at 228 cm⁻¹. An element's sites are numbered in the structure's order.", "Polar modes are given at their transverse frequencies, with only the Raman area that is scattered within about 15 cm⁻¹ of those. Their longitudinal and oblique waves scatter at other frequencies, up to 471 cm⁻¹, and are left out of the lines, the total and the shares."]}, "run_times": {"this_property": ["r²SCAN DFPT Γ-point phonons, permittivity and Born charges with their ground state (21 atoms, 48 k-points, further k-points of its own for the field's response): 54 s on 16 vCPUs (AMD EPYC).", "r²SCAN DFPT Raman tensors and χ⁽²⁾ with their ground state (21 atoms, 3×3×3 k-mesh, further k-points of its own for the field's response): 72 s on 16 vCPUs (Intel Xeon).", "Together these used 34 vCPU-minutes."]}}